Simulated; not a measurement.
{"formula": "Fr3ICl2", "space_group": "P-3m1", "property": "effective masses", "method": {"name": "r²SCAN+rVV10 without spin–orbit coupling or phonons, as the bare bands' conductivity masses, averaged over each edge's carriers at 300 K", "program": "The DFT code and BoltzTraP2 26.3.1"}, "notes": ["A carrier's mass is the harmonic mean over directions.", "The distance to the next band is the least at one k-point, among the states within 0.1 eV of the edge.", "Spin–orbit coupling on its heavy atoms can change the masses markedly.", "Spin–orbit coupling splits a degenerate valence top, and can make the holes' density-of-states mass lighter.", "Values are capped at 50 mₑ. A heavier mass is only rough, and the interpolation's noise can make it far too light.", "The remaining notes are on the crystal's structure and ground state.", "Nearly all the compounds of Fr from which the hull is built are copies of like elements' compounds, so a missing competing phase is likelier than usual.", "The gap of a halide in r²SCAN+rVV10 is typically 25 to 35% too narrow, by our tests.", "With spin–orbit coupling a gap in r²SCAN+rVV10 is usually too narrow, so it needn't be nearer the real one than the gap without."], "caution": "Some of these results are doubtful; see the notes after them.", "structure": {"cell": {"a": 5.174, "c": 12.604}, "sites": [["Fr", "1a", 0, 0, 0], ["Fr", "2d", "1/3", "2/3", 0.3052], ["I", "1b", 0, 0, 0.5], ["Cl", "2d", "1/3", "2/3", 0.8476]], "relaxed_in": "r²SCAN+rVV10", "starting_structure": "a guess, made by putting other elements into another crystal's structure, with its cell estimated from like compounds, by learned potentials and a fit to DFT's volumes"}, "values": {"electron_mass_mₑ": 0.35, "electron_masses_by_direction_mₑ": {"in the ab plane": 0.36, "along c": 0.34}, "electron_density_of_states_mass_mₑ": 0.34, "effective_density_of_conduction_states_at_300_K_per_cm3": 5.1e+18, "conduction_bottom_at": "Γ", "distance_to_the_next_conduction_band_eV": 1.42, "hole_mass_mₑ": 7.5, "hole_masses_by_direction_mₑ": {"in the ab plane": 5.0, "along c": "over 50"}, "hole_density_of_states_mass_mₑ": 10, "effective_density_of_valence_states_at_300_K_per_cm3": 8.4e+20, "valence_top_at": "Γ", "distance_to_the_next_valence_band_eV": 0.0}, "ground_state": {"method": "r²SCAN+rVV10", "program": "dft", "energy_above_hull_meV_per_atom": 57, "magnetic_order": "none"}, "notes_on_the_results": {"notes": ["Holes, whose edge lies at Γ: 5.03 mₑ in the ab plane and 930 along c, with a harmonic mean of 7.53. Their density-of-states mass, with all bands and valleys, is 10.4 mₑ. Two bands meet at the edge, to within 5 meV.", "The remaining notes are on the crystal's structure and ground state.", "Started from a learned potential's guess instead, DFT relaxes the crystal into another form, with space group P-3m1 and 41.28 Å³ per atom, which is 22 meV per atom lower, and which the energy above the hull doesn't count."], "on_the_method": {"known_error": "We have no test on bands as narrow as its holes', whose masses depend strongly on the functional, and whose real carriers often hop as small polarons, while in our tests the electrons' masses of 12 semiconductors were 8% off HSE06's."}}, "run_times": {"this_property": ["r²SCAN+rVV10 single point with band energies, 4 runs (6 atoms, 50 k-points): from 9 s (bands at 1 k-point) to 22 s (bands at 73 k-points) on 4 vCPUs, summing to 56 s.", "r²SCAN+rVV10 single point with band energies, 3 runs (6 atoms, 50 k-points): from 8 s (bands at 180 k-points) to 13 s (bands at 320 k-points) on 16 vCPUs (AMD EPYC), summing to 32 s.", "BoltzTraP2, band interpolation and Boltzmann transport (6 atoms, 4 bands, 286 irreducible k-points): 11 s on 4 vCPUs (AMD EPYC).", "Together these used 13 vCPU-minutes."]}}